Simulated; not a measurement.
{"formula": "Y2Ag2Si3", "space_group": "Cmcm", "property": "orbital make-up of the electronic states", "method": {"name": "r²SCAN, with Löwdin's projections of the states", "program": "our DFT code", "known_error": "In our tests on 61 crystals, our DFT code and VASP agreed within 0.05 eV on a centre and 1 point on a share nine times in ten, but another choice of orbitals often changes a share by 10 to 60% of itself, and typically moves a centre by 0.1 eV, or by 0.3 for an early metal's d and 0.7 for a metal's p."}, "notes": ["Our DFT code projects the states on free atoms' orbitals, made orthogonal by Löwdin's method, and our own script averages over energy, so counts and shares are approximate.", "A shell's centre is the mean energy of the middle 80% of its filled states, over all its element's atoms, and its marks are the means around their 10% and 90% points. Its count includes its share of the bonds, so a formally empty shell has one too.", "Energies are from the Fermi level, and states are counted down to −12 eV, or −17 for Y 4d and Si 3p. A shell may have gaps between its marks, so its centre is a mean and needn't be a level. Weight in a distant band can pull a mark far out, and the centre too.", "Densities of states are of both spins, and are converged to about 5%, except beside narrow peaks and in dips. Those at the Fermi level are averaged over about 0.1 eV, so beside a steep edge they take in its tail.", "The rest of the states lies in shells that aren't named, such as most elements' outer s, or in no orbital, as between the atoms. Most metals' empty p shells aren't projected on, so their neighbours' counts and shares take in part of that weight.", "The d shell of Y is wide enough to take in part of the neighbours' states, so its weight in the filled states and at the Fermi level can be too high."], "structure": {"cell": {"a": 4.279, "b": 18.066, "c": 6.945}, "sites": [["Y", "4c", 0, 0.0517, 0.25], ["Y", "4c", 0, 0.8474, 0.25], ["Ag", "8f", 0, 0.3124, 0.5522], ["Si", "4c", 0, 0.2222, 0.25], ["Si", "8f", 0, 0.4429, 0.0772]], "relaxed_in": "r²SCAN", "starting_structure": "a guess, made by putting other elements into another crystal's structure, and relaxing or resizing it with learned potentials"}, "values": {"filled_shells": {"Y 4d": {"electrons_per_atom": 2.2, "centre_eV": -2.83, "lower_mark_eV": -7.9, "upper_mark_eV": -0.6}, "Ag 4d": {"electrons_per_atom": 9.7, "centre_eV": -5.98, "lower_mark_eV": -6.9, "upper_mark_eV": -4.5}, "Si 3p": {"electrons_per_atom": 3.2, "centre_eV": -3.69, "lower_mark_eV": -7.3, "upper_mark_eV": -1.3}}, "states_at_the_fermi_level_per_eV_per_atom": 0.24, "mean_states_per_eV_per_atom_in_ranges_from_the_fermi_level": {"−1.5 to 0 eV": 0.31, "−0.3 to 0 eV": 0.17, "0 to 0.3 eV": 0.27, "0 to 1.5 eV": 0.38}, "shares_at_the_fermi_level_percent": {"Y 4d": 50, "Si 3p": 30, "Ag 4d": 6, "the rest": 14}, "states_at_the_fermi_level_per_eV_per_atom_of_its_element": {"Y 4d": 0.43, "Ag 4d": 0.051, "Si 3p": 0.17}}, "ground_state": {"method": "r²SCAN", "program": "our DFT code", "energy_above_hull_meV_per_atom": 0, "magnetic_order": "none"}, "notes_on_the_results": {"notes": ["Within 1.5 eV of the Fermi level the density of states, per eV and atom and averaged over about 0.1 eV, is highest (0.51) at +0.75 eV. Within 1.5 eV of the Fermi level it is lowest (0.13) at −0.30 eV."]}, "run_times": {"this_property": ["Our DFT code, r²SCAN single point with density of states (14 atoms, 405 k-points, 2,560-point k-mesh for the density of states): 60 s on 16 vCPUs (AMD EPYC)."]}}